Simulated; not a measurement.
{"formula": "Rh4Ge3P", "space_group": "Pm", "property": "plasma frequency and Fermi velocity", "method": {"name": "r²SCAN", "program": "The DFT code and BoltzTraP2 26.3.1", "known_error": "In our tests on 28 metals, its plasma frequencies missed the measured ones by 13% in the median and were mostly too high, most of all in the magnets Fe and FeSn, at 1.7 and 2.6 times the measured."}, "notes": ["BoltzTraP2 interpolated the bands from 473 irreducible k-points. The sums over the Fermi surface are at 300 K, without spin–orbit coupling. The plasma frequency is Drude's, unscreened. All electrons are taken to have one mean free path λ, which isn't calculated. Correlations that make electrons heavier are left out."], "values": {"plasma_frequency_eV": 3.4, "rms_fermi_velocity_1e5_m_per_s": 4.98, "resistivity_times_mean_free_path_1e-16_ohm_m2": 24.0, "lowest_plasma_frequency_eV": 1.7, "highest_plasma_frequency_eV": 5.1, "resistivity_times_mean_free_path_along_best_axis_1e-16_ohm_m2": 11.7, "resistivity_times_mean_free_path_along_worst_axis_1e-16_ohm_m2": 73.9}, "structure": {"cell": {"a": 5.566, "b": 3.391, "c": 6.27, "beta": 90.27}, "sites": [["Rh", "1a", 0, 0, 0], ["Rh", "1a", 0.4846, 0, 0.0809], ["Rh", "1b", 0.0033, 0.5, 0.6104], ["Rh", "1b", 0.4928, 0.5, 0.5053], ["Ge", "1a", 0.1813, 0, 0.3708], ["Ge", "1a", 0.6912, 0, 0.7239], ["Ge", "1b", 0.8064, 0.5, 0.23], ["P", "1b", 0.3072, 0.5, 0.8703]], "relaxed_in": "r²SCAN", "starting_structure": "a guess, made by putting other elements into another crystal's structure, and relaxing or resizing it with learned potentials"}, "ground_state": {"method": "r²SCAN", "program": "dft", "energy_above_hull_meV_per_atom": 15, "magnetic_order": "none"}, "notes_on_the_results": {"notes": ["The plasma frequency is 5.10 eV along b, 2.43 at 5° from the normal to the ab plane and 1.70 at 5° from a, with a root mean square of 3.40. On their own k-mesh, these sums have 0.26 states per eV and atom at the Fermi level.", "The resistivity times λ is 11.7 × 10⁻¹⁶ Ω m² along b, 38.1 at 4° from the normal to the ab plane and 73.9 at 4° from a, with a harmonic mean of 24.0.", "The remaining notes are on the crystal's structure and ground state.", "The crystal lies 15 meV per atom above another structure of this formula, one from our own calculations in space group Pmc2_1."]}, "run_times": {"this_property": ["r²SCAN single point with band energies, 3 runs (8 atoms, 378 k-points): from 13 s (bands at 171 k-points) to 21 s (bands at 473 k-points) on 16 vCPUs (AMD EPYC), summing to 49 s.", "BoltzTraP2, band interpolation and Boltzmann transport, 2 runs (8 atoms, 4 bands): 3 s (171 irreducible k-points) and 4 s (473 irreducible k-points) on 4 vCPUs (AMD EPYC).", "Together these used 14 vCPU-minutes."]}}